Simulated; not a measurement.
{"series": "Thermal ALD from Mo(CO)6 and SiH2I2", "what_changes": "the film or its face", "about": "These values are gathered from the members' own records, and the series may have further members that aren't given here. A pair of members is compared in the methods that have both. The methods disagree on it if two put it in opposite orders, each by more than any stated margin, and it's otherwise too close to tell if one is within that margin. Signs are counted likewise. A percentage is null where the mean size is within the margin. Agreement between methods doesn't show that they're right.", "quantities": [{"quantity": "the lowest temperature at which the precursor by itself goes on depositing its metal, or a carbide, nitride, oxide or phosphide of it, in K", "methods_and_checks": ["Our own mean-field simulations of thermal ALD on one face of the film, every 25 °C from 50 to 650 °C, with rate constants from plane-wave DFT: rev-vdW-DF2's structures and vibrations, and each functional's single points. Doses are 10 Pa of the precursor for 2 s and 100 Pa of each co-reactant for 10 s. optB88-vdW is close kin to rev-vdW-DF2, and RPBE has no dispersion, which can give a molecule a false barrier to landing. The model has only the film's own surface and buries free carbon only where a quantity says so, so it can miss the decomposition that ends a real window. It assumes that by-products never return, so that an uphill cycle can run, that a dose of Si or B limits itself, and that just one layer of a compound film can react in a cycle, and mixes freely. It also assumes that H and a co-reactant's own species don't crowd the precursor's, though in DFT's layers they do. Many windows rest on that, so a note gives rev-vdW-DF2's value with shared crowding where it differs. Each cycle has its own list of steps, whose choice can change a carbon-bearing precursor's growth hundreds of times, and decide whether there is any. A full layer can jam, since a step's products need their whole size in it, which can give a false lack of growth. Growth can be very sensitive to those sizes: making one residue 7% smaller cut one cycle's a hundredfold, and giving fragments that differ only in H their own sizes, in place of one, moved some onsets by over 200 K, in several functionals alike. Growth counts as the film's where it's near its composition, the precursor doesn't go on depositing with its residues, and no one foreign solid stays favoured, with over one atom a nm² of its foreign elements on the face, through all the doses (in unlimited growth, the precursor's) of the last cycle, or of most of the last ones where they swing. One usually is after some dose, so a real film may be impure. Growth doesn't count as self-limited where a longer dose of the precursor, or of a co-reactant with Al or Zn, was found to raise the deposit steeply, to several layers. All four functionals put every checked deposition from a halide, a carbonyl or RuO4 too far uphill, by about half of its enthalpy's mean size, so a lack of growth, or etching, may be false even where they agree. This model missed our pass mark against published processes (70% of each outcome right, and temperatures within 50 K, better than guessing their median and 75% in order). So did an earlier version, whose cases guided its changes. It ran at its own doses, on flat faces, and is fitted to no case, but wasn't built blind to any. Growth counted, self-limited or not, at any temperature that the paper tried, unless one foreign solid stayed favoured. The figures are rev-vdW-DF2's. Its new cases are too few for a pass. Of 6 processes that grew the metal, it grew it in 3, but all of those are just old cases with one more dose. In 6 that grew an oxide or a nitride, it grew no metal, but nothing else either. For 7 precursors, its temperatures of decomposition were a mean 219 K from the published ones (42% of the absolute temperature; +162 K with its sign), or 120 K (23%; +40 K) if their carbon can become graphite, against 85 K for guessing their median. Many of the published ones are only upper bounds, and one is disputed. On the old cases, which are no test of the changes, it grew the metal in 19 of the 24 that did (RPBE in 4, and rev-vdW-DF2 in 2 if every adsorbate crowds every other), and wrongly in 3 of the 11 that didn't. It was off by 78 K (16%; +58 K) in 18 lowest reported temperatures of growth, against 47 K for guessing, and by 267 K (50%; +255 K) in 8 of decomposition, or 126 K (24%; +37 K) with graphite, against 86 K. Temperatures outside 50 to 650 °C count as those ends, and without graphite 9 of the 15 precursors didn't decompose below 650 °C. Most of the processes that grew the metal burn the ligands of Ru, Rh or Ir, and none confirms the model's growth from a chloride, or of a silicide or an aluminide. The model also missed our pass mark on published processes for Co, Cu, Ni, Pt, W and four nitrides, with no silicide or aluminide among them. They were listed beforehand, but the model was then changed after runs on closely related cycles, and a few weren't calculated. In rev-vdW-DF2 it grew the metal in 13 of 15 that did (7 if every adsorbate crowds every other, and 4 in RPBE), though two of those were only a Cu precursor's own decomposition. The count stayed at 13 until more of nitrogen's steps were added, which made it 14, but that came after these results had been seen, so the gain is no test. It grew the metal in just 2 of 12 more that had been set aside as poorer tests. It grew a conducting nitride in 2 of 10 that did, and only from 450 °C. Of 28 that gave an oxide, another nitride or nothing, it wrongly grew the conductor in 11 (4 with that crowding), and nothing in 14. With O₂ or O₃ as the only co-reactant, all 12 processes of Co, Cu, Ni and W really gave oxides, but it gave the metal in 7. It was off by a mean 122 K (23% of the absolute temperature; +89 K with its sign) in 11 lowest reported temperatures of growth, most of all on the nitrides, against 79 K for guessing their median. In 11 temperatures of decomposition, many only bounds and none on Cu or Ni, it was off by 264 K (51%; +264 K), or 135 K (26%; +84 K) with graphite, against 66 K. Those figures count as 650 °C the 2 that didn't grow below that, and the 7 that didn't decompose (1 with graphite)."], "members": [{"member": "Mo₃Si(110)", "note": "No temperature can be given in rev-vdW-DF2, r²SCAN+rVV10 and RPBE. Any metal from the precursor by itself grows at this compound face's rates, though it would soon cover the face, so such growth may be false. The precursor's carbon has no sink in the model's main runs, so any that stays shuts the face, and limits the growth by assumption. A lack of deposition by the precursor alone, or a window's upper end, is therefore no sign that it's stable. In the other limit, if its carbon can also become graphite with no barrier, which may be too easy, the precursor alone still stops up to 650 °C in rev-vdW-DF2. Other residues, or fragments that don't reach bare C, can still shut the face, so that is no sign of stability either.", "optB88-vdW": 873.0}, {"member": "Mo₅Si₃(110)", "note": "No temperature can be given in RPBE. Any metal from the precursor by itself grows at this compound face's rates, though it would soon cover the face, so such growth may be false. The precursor's carbon has no sink in the model's main runs, so any that stays shuts the face, and limits the growth by assumption. A lack of deposition by the precursor alone, or a window's upper end, is therefore no sign that it's stable. In the other limit, if its carbon can also become graphite with no barrier, which may be too easy, the precursor alone first goes on depositing at 450 °C in rev-vdW-DF2. Only bare C atoms and chains become graphite, so any other fragments can jam the face, and delay that by over 100 K.", "rev-vdW-DF2": 723.0, "r²SCAN+rVV10": 648.0}, {"member": "hexagonal MoSi₂(10-11)", "note": "No temperature can be given in rev-vdW-DF2, r²SCAN+rVV10, optB88-vdW and RPBE. The precursor's carbon has no sink in the model's main runs, so any that stays shuts the face, and limits the growth by assumption. A lack of deposition by the precursor alone, or a window's upper end, is therefore no sign that it's stable. In the other limit, if its carbon can also become graphite with no barrier, which may be too easy, the precursor alone still stops up to 650 °C in rev-vdW-DF2. Other residues, or fragments that don't reach bare C, can still shut the face, so that is no sign of stability either."}, {"member": "tetragonal MoSi₂(110)", "note": "No temperature can be given in RPBE. Any metal from the precursor by itself grows at this compound face's rates, though it would soon cover the face, so such growth may be false. The precursor's carbon has no sink in the model's main runs, so any that stays shuts the face, and limits the growth by assumption. A lack of deposition by the precursor alone, or a window's upper end, is therefore no sign that it's stable. In the other limit, if its carbon can also become graphite with no barrier, which may be too easy, the precursor alone first goes on depositing at 225 °C in rev-vdW-DF2. Only bare C atoms and chains become graphite, so any other fragments can jam the face, and delay that by over 100 K.", "rev-vdW-DF2": 498.0, "r²SCAN+rVV10": 523.0, "optB88-vdW": 498.0}, {"member": "tetragonal MoSi₂(112)", "note": "No temperature can be given in rev-vdW-DF2, r²SCAN+rVV10, optB88-vdW and RPBE. The precursor's carbon has no sink in the model's main runs, so any that stays shuts the face, and limits the growth by assumption. A lack of deposition by the precursor alone, or a window's upper end, is therefore no sign that it's stable. In the other limit, if its carbon can also become graphite with no barrier, which may be too easy, the precursor alone still stops up to 650 °C in rev-vdW-DF2. Other residues, or fragments that don't reach bare C, can still shut the face, so that is no sign of stability either."}]}, {"quantity": "the lowest temperature at which the precursor by itself goes on depositing if its carbon can also become graphite with no barrier, in K", "methods_and_checks": ["Our own mean-field simulations of thermal ALD on one face of the film, every 25 °C from 50 to 650 °C, with rate constants from plane-wave DFT: rev-vdW-DF2's structures and vibrations, and each functional's single points. Doses are 10 Pa of the precursor for 2 s and 100 Pa of each co-reactant for 10 s. optB88-vdW is close kin to rev-vdW-DF2, and RPBE has no dispersion, which can give a molecule a false barrier to landing. The model has only the film's own surface and buries free carbon only where a quantity says so, so it can miss the decomposition that ends a real window. It assumes that by-products never return, so that an uphill cycle can run, that a dose of Si or B limits itself, and that just one layer of a compound film can react in a cycle, and mixes freely. It also assumes that H and a co-reactant's own species don't crowd the precursor's, though in DFT's layers they do. Many windows rest on that, so a note gives rev-vdW-DF2's value with shared crowding where it differs. Each cycle has its own list of steps, whose choice can change a carbon-bearing precursor's growth hundreds of times, and decide whether there is any. A full layer can jam, since a step's products need their whole size in it, which can give a false lack of growth. Growth can be very sensitive to those sizes: making one residue 7% smaller cut one cycle's a hundredfold, and giving fragments that differ only in H their own sizes, in place of one, moved some onsets by over 200 K, in several functionals alike. Growth counts as the film's where it's near its composition, the precursor doesn't go on depositing with its residues, and no one foreign solid stays favoured, with over one atom a nm² of its foreign elements on the face, through all the doses (in unlimited growth, the precursor's) of the last cycle, or of most of the last ones where they swing. One usually is after some dose, so a real film may be impure. Growth doesn't count as self-limited where a longer dose of the precursor, or of a co-reactant with Al or Zn, was found to raise the deposit steeply, to several layers. All four functionals put every checked deposition from a halide, a carbonyl or RuO4 too far uphill, by about half of its enthalpy's mean size, so a lack of growth, or etching, may be false even where they agree. This model missed our pass mark against published processes (70% of each outcome right, and temperatures within 50 K, better than guessing their median and 75% in order). So did an earlier version, whose cases guided its changes. It ran at its own doses, on flat faces, and is fitted to no case, but wasn't built blind to any. Growth counted, self-limited or not, at any temperature that the paper tried, unless one foreign solid stayed favoured. The figures are rev-vdW-DF2's. Its new cases are too few for a pass. Of 6 processes that grew the metal, it grew it in 3, but all of those are just old cases with one more dose. In 6 that grew an oxide or a nitride, it grew no metal, but nothing else either. For 7 precursors, its temperatures of decomposition were a mean 219 K from the published ones (42% of the absolute temperature; +162 K with its sign), or 120 K (23%; +40 K) if their carbon can become graphite, against 85 K for guessing their median. Many of the published ones are only upper bounds, and one is disputed. On the old cases, which are no test of the changes, it grew the metal in 19 of the 24 that did (RPBE in 4, and rev-vdW-DF2 in 2 if every adsorbate crowds every other), and wrongly in 3 of the 11 that didn't. It was off by 78 K (16%; +58 K) in 18 lowest reported temperatures of growth, against 47 K for guessing, and by 267 K (50%; +255 K) in 8 of decomposition, or 126 K (24%; +37 K) with graphite, against 86 K. Temperatures outside 50 to 650 °C count as those ends, and without graphite 9 of the 15 precursors didn't decompose below 650 °C. Most of the processes that grew the metal burn the ligands of Ru, Rh or Ir, and none confirms the model's growth from a chloride, or of a silicide or an aluminide. The model also missed our pass mark on published processes for Co, Cu, Ni, Pt, W and four nitrides, with no silicide or aluminide among them. They were listed beforehand, but the model was then changed after runs on closely related cycles, and a few weren't calculated. In rev-vdW-DF2 it grew the metal in 13 of 15 that did (7 if every adsorbate crowds every other, and 4 in RPBE), though two of those were only a Cu precursor's own decomposition. The count stayed at 13 until more of nitrogen's steps were added, which made it 14, but that came after these results had been seen, so the gain is no test. It grew the metal in just 2 of 12 more that had been set aside as poorer tests. It grew a conducting nitride in 2 of 10 that did, and only from 450 °C. Of 28 that gave an oxide, another nitride or nothing, it wrongly grew the conductor in 11 (4 with that crowding), and nothing in 14. With O₂ or O₃ as the only co-reactant, all 12 processes of Co, Cu, Ni and W really gave oxides, but it gave the metal in 7. It was off by a mean 122 K (23% of the absolute temperature; +89 K with its sign) in 11 lowest reported temperatures of growth, most of all on the nitrides, against 79 K for guessing their median. In 11 temperatures of decomposition, many only bounds and none on Cu or Ni, it was off by 264 K (51%; +264 K), or 135 K (26%; +84 K) with graphite, against 66 K. Those figures count as 650 °C the 2 that didn't grow below that, and the 7 that didn't decompose (1 with graphite)."], "members": [{"member": "Mo₃Si(110)", "note": "No temperature can be given in rev-vdW-DF2, r²SCAN+rVV10 and RPBE. Any metal from the precursor by itself grows at this compound face's rates, though it would soon cover the face, so such growth may be false. The precursor's carbon has no sink in the model's main runs, so any that stays shuts the face, and limits the growth by assumption. A lack of deposition by the precursor alone, or a window's upper end, is therefore no sign that it's stable. In the other limit, if its carbon can also become graphite with no barrier, which may be too easy, the precursor alone still stops up to 650 °C in rev-vdW-DF2. Other residues, or fragments that don't reach bare C, can still shut the face, so that is no sign of stability either.", "optB88-vdW": 873.0}, {"member": "Mo₅Si₃(110)", "note": "No temperature can be given in RPBE. Any metal from the precursor by itself grows at this compound face's rates, though it would soon cover the face, so such growth may be false. The precursor's carbon has no sink in the model's main runs, so any that stays shuts the face, and limits the growth by assumption. A lack of deposition by the precursor alone, or a window's upper end, is therefore no sign that it's stable. In the other limit, if its carbon can also become graphite with no barrier, which may be too easy, the precursor alone first goes on depositing at 450 °C in rev-vdW-DF2. Only bare C atoms and chains become graphite, so any other fragments can jam the face, and delay that by over 100 K.", "rev-vdW-DF2": 723.0, "r²SCAN+rVV10": 648.0}, {"member": "hexagonal MoSi₂(10-11)", "note": "No temperature can be given in rev-vdW-DF2, r²SCAN+rVV10, optB88-vdW and RPBE. The precursor's carbon has no sink in the model's main runs, so any that stays shuts the face, and limits the growth by assumption. A lack of deposition by the precursor alone, or a window's upper end, is therefore no sign that it's stable. In the other limit, if its carbon can also become graphite with no barrier, which may be too easy, the precursor alone still stops up to 650 °C in rev-vdW-DF2. Other residues, or fragments that don't reach bare C, can still shut the face, so that is no sign of stability either."}, {"member": "tetragonal MoSi₂(110)", "note": "No temperature can be given in RPBE. Any metal from the precursor by itself grows at this compound face's rates, though it would soon cover the face, so such growth may be false. The precursor's carbon has no sink in the model's main runs, so any that stays shuts the face, and limits the growth by assumption. A lack of deposition by the precursor alone, or a window's upper end, is therefore no sign that it's stable. In the other limit, if its carbon can also become graphite with no barrier, which may be too easy, the precursor alone first goes on depositing at 225 °C in rev-vdW-DF2. Only bare C atoms and chains become graphite, so any other fragments can jam the face, and delay that by over 100 K.", "rev-vdW-DF2": 498.0, "r²SCAN+rVV10": 523.0, "optB88-vdW": 498.0}, {"member": "tetragonal MoSi₂(112)", "note": "No temperature can be given in rev-vdW-DF2, r²SCAN+rVV10, optB88-vdW and RPBE. The precursor's carbon has no sink in the model's main runs, so any that stays shuts the face, and limits the growth by assumption. A lack of deposition by the precursor alone, or a window's upper end, is therefore no sign that it's stable. In the other limit, if its carbon can also become graphite with no barrier, which may be too easy, the precursor alone still stops up to 650 °C in rev-vdW-DF2. Other residues, or fragments that don't reach bare C, can still shut the face, so that is no sign of stability either."}]}, {"quantity": "the width of the film's window of self-limited growth up to 400 °C, in K (25 for each temperature in it)", "methods_and_checks": ["Our own mean-field simulations of thermal ALD on one face of the film, every 25 °C from 50 to 650 °C, with rate constants from plane-wave DFT: rev-vdW-DF2's structures and vibrations, and each functional's single points. Doses are 10 Pa of the precursor for 2 s and 100 Pa of each co-reactant for 10 s. optB88-vdW is close kin to rev-vdW-DF2, and RPBE has no dispersion, which can give a molecule a false barrier to landing. The model has only the film's own surface and buries free carbon only where a quantity says so, so it can miss the decomposition that ends a real window. It assumes that by-products never return, so that an uphill cycle can run, that a dose of Si or B limits itself, and that just one layer of a compound film can react in a cycle, and mixes freely. It also assumes that H and a co-reactant's own species don't crowd the precursor's, though in DFT's layers they do. Many windows rest on that, so a note gives rev-vdW-DF2's value with shared crowding where it differs. Each cycle has its own list of steps, whose choice can change a carbon-bearing precursor's growth hundreds of times, and decide whether there is any. A full layer can jam, since a step's products need their whole size in it, which can give a false lack of growth. Growth can be very sensitive to those sizes: making one residue 7% smaller cut one cycle's a hundredfold, and giving fragments that differ only in H their own sizes, in place of one, moved some onsets by over 200 K, in several functionals alike. Growth counts as the film's where it's near its composition, the precursor doesn't go on depositing with its residues, and no one foreign solid stays favoured, with over one atom a nm² of its foreign elements on the face, through all the doses (in unlimited growth, the precursor's) of the last cycle, or of most of the last ones where they swing. One usually is after some dose, so a real film may be impure. Growth doesn't count as self-limited where a longer dose of the precursor, or of a co-reactant with Al or Zn, was found to raise the deposit steeply, to several layers. All four functionals put every checked deposition from a halide, a carbonyl or RuO4 too far uphill, by about half of its enthalpy's mean size, so a lack of growth, or etching, may be false even where they agree. This model missed our pass mark against published processes (70% of each outcome right, and temperatures within 50 K, better than guessing their median and 75% in order). So did an earlier version, whose cases guided its changes. It ran at its own doses, on flat faces, and is fitted to no case, but wasn't built blind to any. Growth counted, self-limited or not, at any temperature that the paper tried, unless one foreign solid stayed favoured. The figures are rev-vdW-DF2's. Its new cases are too few for a pass. Of 6 processes that grew the metal, it grew it in 3, but all of those are just old cases with one more dose. In 6 that grew an oxide or a nitride, it grew no metal, but nothing else either. For 7 precursors, its temperatures of decomposition were a mean 219 K from the published ones (42% of the absolute temperature; +162 K with its sign), or 120 K (23%; +40 K) if their carbon can become graphite, against 85 K for guessing their median. Many of the published ones are only upper bounds, and one is disputed. On the old cases, which are no test of the changes, it grew the metal in 19 of the 24 that did (RPBE in 4, and rev-vdW-DF2 in 2 if every adsorbate crowds every other), and wrongly in 3 of the 11 that didn't. It was off by 78 K (16%; +58 K) in 18 lowest reported temperatures of growth, against 47 K for guessing, and by 267 K (50%; +255 K) in 8 of decomposition, or 126 K (24%; +37 K) with graphite, against 86 K. Temperatures outside 50 to 650 °C count as those ends, and without graphite 9 of the 15 precursors didn't decompose below 650 °C. Most of the processes that grew the metal burn the ligands of Ru, Rh or Ir, and none confirms the model's growth from a chloride, or of a silicide or an aluminide. The model also missed our pass mark on published processes for Co, Cu, Ni, Pt, W and four nitrides, with no silicide or aluminide among them. They were listed beforehand, but the model was then changed after runs on closely related cycles, and a few weren't calculated. In rev-vdW-DF2 it grew the metal in 13 of 15 that did (7 if every adsorbate crowds every other, and 4 in RPBE), though two of those were only a Cu precursor's own decomposition. The count stayed at 13 until more of nitrogen's steps were added, which made it 14, but that came after these results had been seen, so the gain is no test. It grew the metal in just 2 of 12 more that had been set aside as poorer tests. It grew a conducting nitride in 2 of 10 that did, and only from 450 °C. Of 28 that gave an oxide, another nitride or nothing, it wrongly grew the conductor in 11 (4 with that crowding), and nothing in 14. With O₂ or O₃ as the only co-reactant, all 12 processes of Co, Cu, Ni and W really gave oxides, but it gave the metal in 7. It was off by a mean 122 K (23% of the absolute temperature; +89 K with its sign) in 11 lowest reported temperatures of growth, most of all on the nitrides, against 79 K for guessing their median. In 11 temperatures of decomposition, many only bounds and none on Cu or Ni, it was off by 264 K (51%; +264 K), or 135 K (26%; +84 K) with graphite, against 66 K. Those figures count as 650 °C the 2 that didn't grow below that, and the 7 that didn't decompose (1 with graphite)."], "members": [{"member": "Mo₃Si(110)", "note": "Any metal from the precursor by itself grows at this compound face's rates, though it would soon cover the face, so such growth may be false. The precursor's carbon has no sink in the model's main runs, so any that stays shuts the face, and limits the growth by assumption. A lack of deposition by the precursor alone, or a window's upper end, is therefore no sign that it's stable. In the other limit, if its carbon can also become graphite with no barrier, which may be too easy, the precursor alone still stops up to 650 °C in rev-vdW-DF2. Other residues, or fragments that don't reach bare C, can still shut the face, so that is no sign of stability either. ", "rev-vdW-DF2": 0.0, "r²SCAN+rVV10": 0.0, "optB88-vdW": 0.0, "RPBE": 0.0}, {"member": "Mo₅Si₃(110)", "note": "Any metal from the precursor by itself grows at this compound face's rates, though it would soon cover the face, so such growth may be false. The precursor's carbon has no sink in the model's main runs, so any that stays shuts the face, and limits the growth by assumption. A lack of deposition by the precursor alone, or a window's upper end, is therefore no sign that it's stable. In the other limit, if its carbon can also become graphite with no barrier, which may be too easy, the precursor alone first goes on depositing at 450 °C in rev-vdW-DF2. Only bare C atoms and chains become graphite, so any other fragments can jam the face, and delay that by over 100 K. ", "rev-vdW-DF2": 0.0, "r²SCAN+rVV10": 0.0, "optB88-vdW": 0.0, "RPBE": 0.0}, {"member": "hexagonal MoSi₂(10-11)", "note": "The precursor's carbon has no sink in the model's main runs, so any that stays shuts the face, and limits the growth by assumption. A lack of deposition by the precursor alone, or a window's upper end, is therefore no sign that it's stable. In the other limit, if its carbon can also become graphite with no barrier, which may be too easy, the precursor alone still stops up to 650 °C in rev-vdW-DF2. Other residues, or fragments that don't reach bare C, can still shut the face, so that is no sign of stability either. Near or below the simulated amounts of I*, DFT's layers rebuild the face or react, so their saturation is unsure, and a real face may go on reacting.", "rev-vdW-DF2": 0.0, "r²SCAN+rVV10": 0.0, "optB88-vdW": 0.0, "RPBE": 0.0}, {"member": "tetragonal MoSi₂(110)", "note": "Any metal from the precursor by itself grows at this compound face's rates, though it would soon cover the face, so such growth may be false. The precursor's carbon has no sink in the model's main runs, so any that stays shuts the face, and limits the growth by assumption. A lack of deposition by the precursor alone, or a window's upper end, is therefore no sign that it's stable. In the other limit, if its carbon can also become graphite with no barrier, which may be too easy, the precursor alone first goes on depositing at 225 °C in rev-vdW-DF2. Only bare C atoms and chains become graphite, so any other fragments can jam the face, and delay that by over 100 K. Growth counts as self-limited at 400 °C in r²SCAN+rVV10, though it's unlimited at a lower temperature. Only thresholds tell the two apart, so it may still rise in step with the dose. In rev-vdW-DF2 at 375 to 400 °C a dose converts or removes nearly all of the main solid in the one layer within reach, so with a deeper reach it might go on.", "rev-vdW-DF2": 0.0, "r²SCAN+rVV10": 0.0, "optB88-vdW": 0.0, "RPBE": 0.0}, {"member": "tetragonal MoSi₂(112)", "note": "The precursor's carbon has no sink in the model's main runs, so any that stays shuts the face, and limits the growth by assumption. A lack of deposition by the precursor alone, or a window's upper end, is therefore no sign that it's stable. In the other limit, if its carbon can also become graphite with no barrier, which may be too easy, the precursor alone still stops up to 650 °C in rev-vdW-DF2. Other residues, or fragments that don't reach bare C, can still shut the face, so that is no sign of stability either. Near or below the simulated amounts of Si*, DFT's layers rebuild the face or react, so their saturation is unsure, and a real face may go on reacting.", "rev-vdW-DF2": 0.0, "r²SCAN+rVV10": 0.0, "optB88-vdW": 0.0, "RPBE": 0.0}], "agreement": {"margin": 25.0, "all methods but RPBE": {"on_each_member's_sign": {"agree": 0, "disagree": 0, "too_close_to_tell": 5}, "on_each_pair's_order": {"agree": 0, "disagree": 0, "too_close_to_tell": 10}}, "all methods": {"on_each_member's_sign": {"agree": 0, "disagree": 0, "too_close_to_tell": 5}, "on_each_pair's_order": {"agree": 0, "disagree": 0, "too_close_to_tell": 10}}, "r²SCAN+rVV10 against rev-vdW-DF2": {"on_each_member's_sign": {"agree": 0, "disagree": 0, "too_close_to_tell": 5}, "on_each_pair's_order": {"agree": 0, "disagree": 0, "too_close_to_tell": 10}, "mean_difference": 0.0, "mean_absolute_difference_as_percent_of_the_mean_size": null, "mean_absolute_difference_in_changes_between_members_as_percent_of_their_mean_size": null}, "optB88-vdW against rev-vdW-DF2": {"on_each_member's_sign": {"agree": 0, "disagree": 0, "too_close_to_tell": 5}, "on_each_pair's_order": {"agree": 0, "disagree": 0, "too_close_to_tell": 10}, "mean_difference": 0.0, "mean_absolute_difference_as_percent_of_the_mean_size": null, "mean_absolute_difference_in_changes_between_members_as_percent_of_their_mean_size": null}, "RPBE against rev-vdW-DF2": {"on_each_member's_sign": {"agree": 0, "disagree": 0, "too_close_to_tell": 5}, "on_each_pair's_order": {"agree": 0, "disagree": 0, "too_close_to_tell": 10}, "mean_difference": 0.0, "mean_absolute_difference_as_percent_of_the_mean_size": null, "mean_absolute_difference_in_changes_between_members_as_percent_of_their_mean_size": null}}}]}